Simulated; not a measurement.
{"material": "P4/nmm LaSF(001) on I4₁/a BaMoO₄(001)", "family": "junctions of semiconductors and insulators", "design": {"substrate": "BaMoO4", "film": "LaSF", "fit": 1}, "method": "One abrupt interface between two stoichiometric slabs in vacuum, at 0 K, with the film strained to the substrate. Indices are on the axes of each space group's standard setting. Each crystal was relaxed beforehand in r²SCAN+rVV10 in VASP. The learned potential PET-MAD ranked its faces and endings, and with D3 chose the arrangement, and but for magnetic metals and some other magnets set the film's thinning and inner displacements and each slab's far face, which DFT holds as they are. r²SCAN+rVV10 in our DFT code (PAW, 480 eV, dipole correction) relaxed up to 6 Å on each side of the interface, and the same atoms of each slab alone, for up to three pairs of endings. The values are those of the pair with the highest work of separation less the cost of its two cuts, which is the potential's less what the bare slabs gain in DFT. Band edges are those of the unstrained bulk crystals in HSE06, plus any spin–orbit shift from r²SCAN in VASP, lined up by the atoms' potentials in each slab's middle, and followed to the interface along any field there.", "check_against_measurements": {"summary": "The valence offsets were compared with published measurements on 103 pairs, whatever face was measured, and the conduction offsets on 40, many of them derived from measured gaps. They were 0.91 and 0.93 eV off (root mean square). Half of the valence offsets were within 0.38 eV, but 19 missed by over 1 eV, and the worst by 3.9 eV. Sorted afterwards, those with a face that is said to be made neutral by a partly filled plane, or with a warning of a field, did no better than predicting no change, and those with a gap of over 6 eV were about 1.2 eV off. The work and the dipole are unchecked. About a fifth of the library was added after this comparison: most of its magnets, ordered alloys and semimetals, every crystal of over 24 atoms, and those with Pr, Nd or a noble gas.", "properties": {"valence offset": {"bar": "missed, with a mean error in a change of 0.92 eV, against a bar of 0.35 and 1.76 for predicting no change", "least_change_taken_as_resolved": "0.95 eV"}, "conduction offset": {"bar": "missed, with a mean error in a change of 0.70 eV, against a bar of 0.35 and 1.42 for predicting no change", "least_change_taken_as_resolved": "0.95 eV"}}}, "known_limit": "Our DFT code often warns that a k-mesh, which is shifted off Γ, lacks the crystal's symmetry. For 107 bulk crystals with that warning, the HSE06 gaps were within 0.1 eV of VASP's. Its effect on the slabs is untested.", "warnings": ["Nothing tests how far the two crystals would react in time, or whether this interface could be grown. Other faces, endings or oxygen contents can give very different values."], "substrate": {"formula": "BaMoO4", "space_group": "I4_1/a", "lattice_lengths_A": [5.588, 5.588, 12.626], "face": "(001)", "cells_in_the_ending": 1, "outer_planes_before_relaxing": "O₂, BaMo at 1.0 Å, O₂ at 2.0 Å", "on_the_relaxed_bare_face": "each element's outermost atom lies at a depth of 0.0 Å for O, 0.9 Å for Ba and 1.0 Å for Mo", "hse06_gap_eV": 5.52, "r2scan_rvv10_gap_without_spin_orbit_coupling_eV": 4.45, "spin_orbit_coupling_included": true, "bare_ionisation_energy_eV": 7.99, "bare_electron_affinity_eV": 2.47}, "film": {"formula": "LaSF", "space_group": "P4/nmm", "lattice_lengths_A": [4.039, 4.039, 6.932], "face": "(001)", "cells_in_the_ending": 1, "outer_planes_before_relaxing": "S, La at 0.8 Å, F₂ at 2.4 Å", "on_the_relaxed_bare_face": "each element's outermost atom lies at a depth of 0.0 Å for S, 0.9 Å for La and 2.6 Å for F", "note": "The lattice lengths are the unstrained crystal's, and the bare levels the strained film's.", "hse06_gap_eV": 2.35, "r2scan_rvv10_gap_without_spin_orbit_coupling_eV": 1.82, "spin_orbit_coupling_included": true, "bare_ionisation_energy_eV": 7.06, "bare_electron_affinity_eV": 4.71}, "fit": "2 cells of LaSF(001) on 1 of BaMoO₄(001), with [1-10] along [100], in 31.2 Å² and 72 atoms; the film is strained by −2.2% and −2.2% in the plane and +2.4% along its normal", "values": {"valence_offset_eV": 2.09, "conduction_offset_eV": -1.08, "work_of_separation_J_per_m2": 0.95, "shortest_distance_across_A": 2.57, "interface_dipole_eV": 1.16, "alignment": "straddling (type I), with the lower conduction edge in LaSF and the higher valence edge in LaSF"}, "standard_errors": {}, "definitions": {"valence_offset_eV": "The film's valence edge less the substrate's.", "conduction_offset_eV": "The film's conduction edge less the substrate's.", "work_of_separation_J_per_m2": "The energy to part the interface into two relaxed slabs, with the film still strained.", "shortest_distance_across_A": "The shortest distance between an atom of the substrate and one of the film.", "interface_dipole_eV": "How far joining raises the film's levels against the substrate's, from where a common vacuum level puts them."}, "search": ["the learned potential PET-MAD, with D3's dispersion, relaxed 32 placings, and has a work of separation of 0.98 J/m² for this one", "BaMoO₄ ends, before relaxing and in one cell of its face, in O₂, BaMo at 1.0 Å, O₂ at 2.0 Å", "LaSF ends, before relaxing and in one cell of its face, in S, La at 0.8 Å, F₂ at 2.4 Å"], "other_endings": [], "bonding": "shortest distance across 2.57 Å (La–O, the film's atom first); contacts within 1.17 times their covalent radii and 0.7 Å of both atoms' shortest: La–O 6.4 per nm² at 2.57 Å, S–Ba 6.4 per nm² at 3.27 Å", "structure": {"cell_A": [[5.588, 0.0, 0.0], [0.0, 5.588, 0.0], [0.0, 0.0, 51.84]], "symbols": "O O Ba Mo O O O O Ba Mo O O O O Ba Mo O O O O Ba Mo O O O O Ba Mo O O O O Ba Mo O O S La F F La S S La F F La S S La F F La S S La F F La S S La F F La S S La F F La S", "substrate_atoms": 36, "positions_from_the_learned_potential_A": [[1.22, 3.56, 6.56], [4.35, 2.03, 6.57], [2.79, 5.59, 7.5], [5.58, 2.79, 7.56], [4.81, 4.1, 8.5], [0.78, 1.48, 8.49], [3.49, 1.49, 9.67], [2.09, 4.09, 9.67], [5.59, 0.0, 10.65], [2.79, 2.79, 10.65], [1.5, 2.1, 11.64], [4.09, 3.49, 11.64], [4.09, 0.69, 12.81], [1.5, 4.9, 12.81], [0.0, 2.79, 13.8], [2.79, 0.0, 13.8], [2.1, 1.3, 14.8], [3.49, 4.29, 14.8], [0.69, 4.29, 15.97], [4.9, 1.3, 15.97], [2.79, 2.79, 16.96], [0.0, 0.0, 16.96], [4.29, 4.9, 17.95], [1.3, 0.69, 17.95], [1.3, 3.49, 19.12], [4.29, 2.1, 19.12], [2.8, 0.0, 20.11], [0.0, 2.79, 20.1], [4.89, 4.1, 21.08], [0.7, 1.48, 21.07], [3.6, 1.62, 22.33], [2.0, 3.97, 22.34], [0.0, 5.58, 23.21], [2.8, 2.79, 23.38], [1.6, 1.83, 24.3], [4.0, 3.75, 24.3], [4.2, 4.19, 45.28], [1.4, 4.18, 44.33], [0.01, 5.58, 42.68], [0.0, 2.78, 42.68], [4.19, 4.18, 41.05], [1.4, 4.18, 40.18], [4.19, 4.18, 38.07], [1.4, 4.18, 37.2], [0.0, 5.58, 35.57], [0.0, 2.79, 35.57], [4.19, 4.18, 33.95], [1.4, 4.18, 33.08], [4.19, 4.18, 30.97], [1.4, 4.19, 30.08], [0.0, 5.58, 28.5], [0.0, 2.78, 28.46], [4.18, 4.15, 26.8], [1.35, 4.31, 25.94], [1.4, 1.39, 45.28], [4.2, 1.39, 44.33], [2.8, 2.78, 42.68], [2.8, 5.58, 42.68], [1.4, 1.39, 41.05], [4.19, 1.39, 40.18], [1.4, 1.39, 38.07], [4.19, 1.39, 37.2], [2.79, 2.79, 35.57], [2.79, 5.58, 35.57], [1.4, 1.39, 33.95], [4.19, 1.39, 33.08], [1.4, 1.39, 30.97], [4.2, 1.38, 30.08], [2.8, 2.78, 28.45], [2.8, 5.58, 28.48], [1.42, 1.42, 26.8], [4.25, 1.27, 25.94]], "relaxed_positions_A": [[1.22, 3.56, 6.56], [4.35, 2.03, 6.57], [2.79, 5.59, 7.5], [5.58, 2.79, 7.56], [4.81, 4.1, 8.5], [0.78, 1.48, 8.49], [3.49, 1.49, 9.67], [2.09, 4.09, 9.67], [5.59, 0.0, 10.65], [2.79, 2.79, 10.65], [1.5, 2.1, 11.64], [4.09, 3.49, 11.64], [4.09, 0.69, 12.81], [1.5, 4.9, 12.81], [0.0, 2.79, 13.8], [2.79, 0.0, 13.8], [2.1, 1.3, 14.8], [3.49, 4.29, 14.8], [0.69, 4.29, 15.97], [4.9, 1.3, 15.97], [2.79, 2.79, 16.96], [0.0, 0.0, 16.96], [4.29, 4.9, 17.95], [1.3, 0.69, 17.95], [1.3, 3.49, 19.12], [4.29, 2.1, 19.12], [2.79, -0.0, 20.14], [0.0, 2.79, 20.11], [4.89, 4.1, 21.07], [0.7, 1.48, 21.07], [3.6, 1.63, 22.32], [1.99, 3.96, 22.32], [0.0, 5.59, 23.22], [2.8, 2.79, 23.38], [1.6, 1.81, 24.28], [3.99, 3.77, 24.28], [4.2, 4.19, 45.25], [1.4, 4.19, 44.31], [0.01, 5.58, 42.66], [0.0, 2.78, 42.66], [4.19, 4.18, 41.02], [1.4, 4.19, 40.15], [4.19, 4.19, 38.04], [1.4, 4.19, 37.17], [0.0, 5.58, 35.55], [0.0, 2.79, 35.55], [4.19, 4.18, 33.92], [1.4, 4.19, 33.05], [4.19, 4.19, 30.94], [1.4, 4.19, 30.07], [0.0, 5.58, 28.47], [0.0, 2.79, 28.43], [4.18, 4.16, 26.81], [1.35, 4.3, 25.91], [1.41, 1.39, 45.25], [4.2, 1.39, 44.31], [2.8, 2.79, 42.66], [2.8, 5.58, 42.66], [1.4, 1.39, 41.02], [4.19, 1.39, 40.15], [1.4, 1.39, 38.04], [4.19, 1.39, 37.17], [2.8, 2.79, 35.55], [2.8, 5.58, 35.55], [1.4, 1.39, 33.92], [4.19, 1.39, 33.05], [1.4, 1.39, 30.94], [4.2, 1.38, 30.07], [2.8, 2.79, 28.42], [2.8, 5.58, 28.45], [1.41, 1.42, 26.81], [4.24, 1.28, 25.91]], "largest_force_eV_per_A": 0.018}, "run_times": ["structure search with the learned potential PET-MAD and D3 (72 atoms): 177 s on 16 vCPUs (AMD EPYC).", "r²SCAN+rVV10 potentials and edges of a bulk crystal in our DFT code, 2 runs (6 to 12 atoms): 6 to 9 s each on 16 vCPUs (AMD EPYC, Intel Xeon).", "HSE06 band edges of a bulk crystal in our DFT code, 2 runs (6 to 12 atoms): 9 to 19 s each on 16 vCPUs (AMD EPYC, Intel Xeon).", "r²SCAN+rVV10 relaxation of a slab in our DFT code, 3 runs (36 to 72 atoms): 37 to 234 s each on 16 vCPUs (AMD EPYC, Intel Xeon).", "r²SCAN+rVV10 single point of a slab in our DFT code, 3 runs (36 to 72 atoms): 12 to 44 s each on 16 vCPUs (AMD EPYC)."]}